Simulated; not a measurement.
{"material": "P-3m1 SrMg₂Bi₂(0001) on Fm-3m Rb₂Se(111)", "family": "junctions of semiconductors and insulators", "design": {"substrate": "Rb2Se", "film": "SrMg2Bi2", "fit": 1}, "method": "One abrupt interface between two stoichiometric slabs in vacuum, at 0 K, with the film strained to the substrate. Indices are on the axes of each space group's standard setting. Each crystal was relaxed beforehand in r²SCAN+rVV10 in VASP. The learned potential PET-MAD ranked its faces and endings, and with D3 chose the arrangement, and but for magnetic metals and some other magnets set the film's thinning and inner displacements and each slab's far face, which DFT holds as they are. r²SCAN+rVV10 in our DFT code (PAW, 480 eV, dipole correction) relaxed up to 6 Å on each side of the interface, and the same atoms of each slab alone, for up to three pairs of endings. The values are those of the pair with the highest work of separation less the cost of its two cuts, which is the potential's less what the bare slabs gain in DFT. Band edges are those of the unstrained bulk crystals in HSE06, plus any spin–orbit shift, lined up by the atoms' potentials in each slab's middle, and followed to the interface along any field there. The spin–orbit shifts of SrMg₂Bi₂ are HSE06's own, on that build. They're how far the whole zone's edges move, against the mean potential, when the coupling is turned on. The spin–orbit shifts of Rb₂Se are from r²SCAN in VASP.", "check_against_measurements": {"summary": "The valence offsets were compared with published measurements on 103 pairs, whatever face was measured, and the conduction offsets on 40, many of them derived from measured gaps. They were 0.91 and 0.93 eV off (root mean square). Half of the valence offsets were within 0.38 eV, but 19 missed by over 1 eV, and the worst by 3.9 eV. Sorted afterwards, those with a face that is said to be made neutral by a partly filled plane, or with a warning of a field, did no better than predicting no change, and those with a gap of over 6 eV were about 1.2 eV off. The work and the dipole are unchecked. About a fifth of the library was added after this comparison: most of its magnets, ordered alloys and semimetals, every crystal of over 24 atoms, and those with Pr, Nd or a noble gas.", "properties": {"valence offset": {"bar": "missed, with a mean error in a change of 0.92 eV, against a bar of 0.35 and 1.76 for predicting no change", "least_change_taken_as_resolved": "0.95 eV"}, "conduction offset": {"bar": "missed, with a mean error in a change of 0.70 eV, against a bar of 0.35 and 1.42 for predicting no change", "least_change_taken_as_resolved": "0.95 eV"}}}, "known_limit": "Our DFT code often warns that a k-mesh, which is shifted off Γ, lacks the crystal's symmetry. For 107 bulk crystals with that warning, the HSE06 gaps were within 0.1 eV of VASP's. Its effect on the slabs is untested.", "warnings": ["Nothing tests how far the two crystals would react in time, or whether this interface could be grown. Other faces, endings or oxygen contents can give very different values."], "caution": "Some of these results are doubtful; see the notes after them.", "substrate": {"formula": "Rb2Se", "space_group": "Fm-3m", "lattice_lengths_A": [7.993, 7.993, 7.993], "face": "(111)", "cells_in_the_ending": 1, "outer_planes_before_relaxing": "Rb, Se at 1.2 Å, Rb at 2.3 Å", "on_the_relaxed_bare_face": "each element's outermost atom lies at a depth of 0.0 Å for Rb and 1.2 Å for Se", "hse06_gap_eV": 2.63, "r2scan_rvv10_gap_without_spin_orbit_coupling_eV": 2.12, "spin_orbit_coupling_included": true, "bare_ionisation_energy_eV": 3.39, "bare_electron_affinity_eV": 0.76}, "film": {"formula": "SrMg2Bi2", "space_group": "P-3m1", "lattice_lengths_A": [4.796, 4.796, 7.939], "face": "(0001)", "cells_in_the_ending": 1, "outer_planes_before_relaxing": "Mg, Bi at 1.0 Å, Sr at 3.0 Å", "on_the_relaxed_bare_face": "each element's outermost atom lies at a depth of 0.0 Å for Mg, 0.5 Å for Bi and 2.7 Å for Sr", "note": "The lattice lengths are the unstrained crystal's, and the bare levels the strained film's.", "hse06_gap_eV": 0.48, "r2scan_rvv10_gap_without_spin_orbit_coupling_eV": 1.14, "spin_orbit_coupling_included": true, "bare_ionisation_energy_eV": 3.59, "bare_electron_affinity_eV": 3.11}, "fit": "4 cells of SrMg₂Bi₂(0001) on 3 of Rb₂Se(111), with [2-1-10] along [1-21], in 83.0 Å² and 96 atoms; the film is strained by +2.1% and +2.1% in the plane and −1.2% along its normal", "values": {"valence_offset_eV": 2.01, "conduction_offset_eV": -0.14, "work_of_separation_J_per_m2": 0.47, "shortest_distance_across_A": 2.56, "interface_dipole_eV": 2.2, "alignment": "between types I and II, as the two conduction edges are nearly level"}, "standard_errors": {}, "definitions": {"valence_offset_eV": "The film's valence edge less the substrate's.", "conduction_offset_eV": "The film's conduction edge less the substrate's.", "work_of_separation_J_per_m2": "The energy to part the interface into two relaxed slabs, with the film still strained.", "shortest_distance_across_A": "The shortest distance between an atom of the substrate and one of the film.", "interface_dipole_eV": "How far joining raises the film's levels against the substrate's, from where a common vacuum level puts them."}, "search": ["the learned potential PET-MAD, with D3's dispersion, relaxed 32 placings, and has a work of separation of 0.52 J/m² for this one", "Rb₂Se ends, before relaxing and in one cell of its face, in Rb, Se at 1.2 Å, Rb at 2.3 Å", "SrMg₂Bi₂ ends, before relaxing and in one cell of its face, in Mg, Bi at 1.0 Å, Sr at 3.0 Å"], "other_endings": [], "bonding": "shortest distance across 2.56 Å (Mg–Se, the film's atom first); contacts within 1.17 times their covalent radii and 0.7 Å of both atoms' shortest: Mg–Se 2.4 per nm² at 2.56–2.62 Å, Mg–Rb 2.4 per nm² at 3.55–3.63 Å, Bi–Rb 4.8 per nm² at 3.55–3.70 Å", "structure": {"cell_A": [[0.0, 9.789, 0.0], [-8.478, -4.894, 0.0], [0.0, 0.0, 53.76]], "symbols": "Rb Se Rb Rb Se Rb Rb Se Rb Rb Se Rb Rb Se Rb Rb Se Rb Rb Se Rb Rb Se Rb Rb Se Rb Rb Se Rb Rb Se Rb Rb Se Rb Mg Bi Sr Bi Mg Mg Bi Sr Bi Mg Mg Bi Sr Bi Mg Mg Bi Sr Bi Mg Mg Bi Sr Bi Mg Mg Bi Sr Bi Mg Mg Bi Sr Bi Mg Mg Bi Sr Bi Mg Mg Bi Sr Bi Mg Mg Bi Sr Bi Mg Mg Bi Sr Bi Mg Mg Bi Sr Bi Mg", "substrate_atoms": 36, "positions_from_the_learned_potential_A": [[-5.65, 3.27, 7.04], [-5.65, 0.01, 8.21], [-2.82, 1.64, 9.41], [-5.65, 0.0, 11.71], [-2.83, 1.63, 12.86], [-5.65, 3.26, 14.02], [-2.83, 1.63, 16.32], [-5.65, 3.26, 17.48], [-5.65, 0.0, 18.63], [-5.72, 3.18, 21.05], [-5.58, -0.01, 22.3], [-2.64, 1.9, 23.18], [-0.0, 3.27, 7.04], [-0.0, 0.01, 8.21], [-5.65, -3.26, 9.41], [0.0, 0.0, 11.71], [-5.65, 6.53, 12.86], [-8.48, -1.63, 14.02], [-5.65, 6.53, 16.32], [0.0, 3.26, 17.48], [0.0, 0.0, 18.63], [-8.34, -1.62, 21.03], [-8.42, 4.85, 22.49], [-5.33, 6.24, 23.29], [-2.83, -1.62, 7.04], [-2.83, 4.9, 8.21], [-8.48, 1.64, 9.41], [-2.83, 4.89, 11.71], [0.0, 6.53, 12.86], [-2.83, -1.63, 14.02], [0.0, 6.53, 16.32], [-2.83, -1.63, 17.48], [-2.83, 4.89, 18.63], [-2.72, 8.15, 21.01], [-2.79, 4.84, 21.78], [-0.52, 6.19, 23.7], [-2.79, 5.08, 46.72], [-4.2, -2.27, 46.21], [-5.61, 5.08, 44.13], [-2.78, 5.08, 42.12], [-4.2, -2.26, 41.19], [-2.79, 5.08, 39.18], [-4.2, -2.26, 38.25], [-5.61, 5.08, 36.27], [-2.78, 5.08, 34.28], [-4.2, -2.26, 33.35], [-2.79, 5.08, 31.34], [-4.2, -2.26, 30.41], [-5.7, 5.07, 28.45], [-2.67, 5.1, 26.47], [-4.22, -2.37, 26.44], [-2.79, 0.18, 46.72], [-4.2, 2.63, 46.21], [-5.61, 0.18, 44.13], [-2.78, 0.18, 42.12], [-4.2, 2.63, 41.19], [-2.79, 0.19, 39.18], [-4.2, 2.63, 38.25], [-5.61, 0.18, 36.27], [-2.78, 0.18, 34.28], [-4.2, 2.63, 33.35], [-2.79, 0.19, 31.34], [-4.2, 2.63, 30.41], [-5.71, 0.19, 28.49], [-2.8, 0.14, 26.3], [-4.17, 2.77, 26.35], [-7.03, 2.63, 46.72], [-8.44, -4.71, 46.21], [-1.37, 7.52, 44.13], [-7.02, 2.63, 42.12], [-8.43, -4.71, 41.19], [-7.03, 2.63, 39.18], [-8.44, -4.71, 38.25], [-1.37, 7.52, 36.27], [-7.02, 2.63, 34.28], [-8.43, -4.71, 33.35], [-7.03, 2.63, 31.34], [-8.44, -4.71, 30.41], [-1.24, 7.49, 28.38], [-6.94, 2.59, 26.28], [-8.29, 4.99, 25.09], [-7.03, -2.26, 46.72], [-8.44, 0.18, 46.21], [-1.37, 2.63, 44.13], [-7.02, -2.26, 42.12], [-8.43, 0.18, 41.19], [-7.03, -2.26, 39.18], [-8.44, 0.18, 38.25], [-1.37, 2.63, 36.27], [-7.02, -2.26, 34.28], [-8.43, 0.18, 33.35], [-7.03, -2.26, 31.34], [-8.44, 0.18, 30.41], [-1.25, 2.67, 28.36], [-7.07, -2.2, 26.22], [-5.74, 0.12, 24.83]], "relaxed_positions_A": [[-5.65, 3.27, 7.04], [-5.65, 0.01, 8.21], [-2.82, 1.64, 9.41], [-5.65, 0.0, 11.71], [-2.83, 1.63, 12.86], [-5.65, 3.26, 14.02], [-2.83, 1.63, 16.32], [-5.65, 3.26, 17.48], [-5.65, 0.0, 18.63], [-5.74, 3.17, 21.07], [-5.58, -0.02, 22.28], [-2.65, 1.9, 23.16], [-0.0, 3.27, 7.04], [-0.0, 0.01, 8.21], [-5.65, -3.26, 9.41], [0.0, 0.0, 11.71], [-5.65, 6.53, 12.86], [-8.48, -1.63, 14.02], [-5.65, 6.53, 16.32], [0.0, 3.26, 17.48], [0.0, 0.0, 18.63], [-8.34, -1.64, 21.04], [-8.43, 4.86, 22.45], [-5.32, 6.2, 23.3], [-2.83, -1.62, 7.04], [-2.83, 4.9, 8.21], [-8.48, 1.64, 9.41], [-2.83, 4.89, 11.71], [0.0, 6.53, 12.86], [-2.83, -1.63, 14.02], [0.0, 6.53, 16.32], [-2.83, -1.63, 17.48], [-2.83, 4.89, 18.63], [-2.74, 8.16, 21.04], [-2.8, 4.83, 21.74], [-0.55, 6.21, 23.69], [-2.79, 5.09, 46.75], [-4.2, -2.26, 46.24], [-5.61, 5.09, 44.15], [-2.79, 5.09, 42.15], [-4.2, -2.25, 41.21], [-2.79, 5.09, 39.2], [-4.2, -2.25, 38.28], [-5.62, 5.09, 36.29], [-2.79, 5.09, 34.3], [-4.2, -2.25, 33.37], [-2.79, 5.09, 31.36], [-4.2, -2.25, 30.43], [-5.7, 5.08, 28.47], [-2.66, 5.11, 26.47], [-4.21, -2.36, 26.44], [-2.79, 0.19, 46.75], [-4.2, 2.64, 46.24], [-5.61, 0.19, 44.15], [-2.79, 0.19, 42.15], [-4.2, 2.64, 41.21], [-2.79, 0.2, 39.2], [-4.2, 2.64, 38.28], [-5.62, 0.19, 36.29], [-2.79, 0.19, 34.3], [-4.2, 2.64, 33.37], [-2.79, 0.2, 31.36], [-4.2, 2.64, 30.43], [-5.71, 0.2, 28.54], [-2.8, 0.17, 26.32], [-4.19, 2.79, 26.32], [-7.03, 2.64, 46.75], [-8.44, -4.7, 46.24], [-1.37, 7.53, 44.15], [-7.03, 2.64, 42.15], [-8.44, -4.7, 41.21], [-7.03, 2.64, 39.2], [-8.44, -4.7, 38.28], [-1.38, 7.54, 36.29], [-7.03, 2.64, 34.3], [-8.44, -4.7, 33.37], [-7.03, 2.64, 31.36], [-8.44, -4.7, 30.43], [-1.25, 7.5, 28.42], [-6.97, 2.58, 26.29], [-8.29, 5.0, 25.07], [-7.03, -2.25, 46.75], [-8.44, 0.19, 46.24], [-1.37, 2.64, 44.15], [-7.03, -2.25, 42.15], [-8.44, 0.19, 41.21], [-7.03, -2.25, 39.2], [-8.44, 0.19, 38.28], [-1.38, 2.64, 36.29], [-7.03, -2.25, 34.3], [-8.44, 0.19, 33.37], [-7.03, -2.25, 31.36], [-8.44, 0.19, 30.43], [-1.27, 2.68, 28.4], [-7.08, -2.19, 26.24], [-5.73, 0.11, 24.83]], "largest_force_eV_per_A": 0.037}, "notes_on_the_results": {"warnings": ["The joined cell has rearranged, moving an atom of Mg in SrMg₂Bi₂ by 2.8 Å, and another search could end elsewhere.", "The comparison with measurements had no search of the whole zone, and took every spin–orbit shift from r²SCAN, so it doesn't test how the edges of SrMg₂Bi₂ are found here."]}, "run_times": ["structure search with the learned potential PET-MAD and D3 (96 atoms): 116 s on 16 vCPUs (AMD EPYC).", "r²SCAN+rVV10 potentials and edges of a bulk crystal in our DFT code, 2 runs (3 to 5 atoms): 5 s each on 16 vCPUs (AMD EPYC).", "HSE06 band edges of a bulk crystal in our DFT code, 2 runs (3 to 5 atoms): 5 to 10 s each on 16 vCPUs (AMD EPYC).", "r²SCAN+rVV10 relaxation of a slab in our DFT code, 3 runs (36 to 96 atoms): 33 to 224 s each on 16 vCPUs (Intel Xeon).", "r²SCAN+rVV10 single point of a slab in our DFT code, 3 runs (36 to 96 atoms): 32 to 324 s each on 16 vCPUs (AMD EPYC, Intel Xeon).", "HSE06 band edges of Rb₂Se, at listed points and over the zone, in our DFT code (3 atoms): 12 s on 16 vCPUs (Intel Xeon).", "HSE06 band edges of SrMg₂Bi₂, at listed points and over the zone, in our DFT code (5 atoms): 22 s on 16 vCPUs (Intel Xeon).", "HSE06 band edges of SrMg₂Bi₂ over the zone, without and with spin–orbit coupling, each started from r²SCAN, in our DFT code (5 atoms): 219 s on 16 vCPUs (Intel Xeon)."]}